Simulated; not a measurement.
{"material": "R-3m Tl₂O(0001) on P-3m1 HfS₂(0001)", "family": "junctions of semiconductors and insulators", "design": {"substrate": "HfS2", "film": "Tl2O", "fit": 1}, "method": "One abrupt interface between two stoichiometric slabs in vacuum, at 0 K, with the film strained to the substrate. Indices are on the axes of each space group's standard setting. Each crystal was relaxed beforehand in r²SCAN+rVV10 in VASP. The learned potential PET-MAD ranked its faces and endings, and with D3 chose the arrangement, and but for magnetic metals and some other magnets set the film's thinning and inner displacements and each slab's far face, which DFT holds as they are. r²SCAN+rVV10 in our DFT code (PAW, 480 eV, dipole correction) relaxed up to 6 Å on each side of the interface, and the same atoms of each slab alone, for up to three pairs of endings. The values are those of the pair with the highest work of separation less the cost of its two cuts, which is the potential's less what the bare slabs gain in DFT. Band edges are those of the unstrained bulk crystals in HSE06, plus any spin–orbit shift from r²SCAN in VASP, lined up by the atoms' potentials in each slab's middle, and followed to the interface along any field there.", "check_against_measurements": {"summary": "The valence offsets were compared with published measurements on 103 pairs, whatever face was measured, and the conduction offsets on 40, many of them derived from measured gaps. They were 0.91 and 0.93 eV off (root mean square). Half of the valence offsets were within 0.38 eV, but 19 missed by over 1 eV, and the worst by 3.9 eV. Sorted afterwards, those with a face that is said to be made neutral by a partly filled plane, or with a warning of a field, did no better than predicting no change, and those with a gap of over 6 eV were about 1.2 eV off. The work and the dipole are unchecked. About a fifth of the library was added after this comparison: most of its magnets, ordered alloys and semimetals, every crystal of over 24 atoms, and those with Pr, Nd or a noble gas.", "properties": {"valence offset": {"bar": "missed, with a mean error in a change of 0.92 eV, against a bar of 0.35 and 1.76 for predicting no change", "least_change_taken_as_resolved": "0.95 eV"}, "conduction offset": {"bar": "missed, with a mean error in a change of 0.70 eV, against a bar of 0.35 and 1.42 for predicting no change", "least_change_taken_as_resolved": "0.95 eV"}}}, "known_limit": "Our DFT code often warns that a k-mesh, which is shifted off Γ, lacks the crystal's symmetry. For 107 bulk crystals with that warning, the HSE06 gaps were within 0.1 eV of VASP's. Its effect on the slabs is untested.", "warnings": ["Nothing tests how far the two crystals would react in time, or whether this interface could be grown. Other faces, endings or oxygen contents can give very different values."], "substrate": {"formula": "HfS2", "space_group": "P-3m1", "lattice_lengths_A": [3.63, 3.63, 5.885], "face": "(0001)", "cells_in_the_ending": 1, "outer_planes_before_relaxing": "S, Hf at 1.4 Å, S at 2.9 Å", "on_the_relaxed_bare_face": "each element's outermost atom lies at a depth of 0.0 Å for S and 1.4 Å for Hf", "hse06_gap_eV": 1.85, "r2scan_rvv10_gap_without_spin_orbit_coupling_eV": 1.33, "spin_orbit_coupling_included": true, "bare_ionisation_energy_eV": 6.81, "bare_electron_affinity_eV": 4.97}, "film": {"formula": "Tl2O", "space_group": "R-3m", "lattice_lengths_A": [3.512, 3.512, 38.201], "face": "(0001)", "cells_in_the_ending": 1, "outer_planes_before_relaxing": "Tl, O at 1.5 Å", "on_the_relaxed_bare_face": "each element's outermost atom lies at a depth of 0.0 Å for Tl and 1.5 Å for O", "note": "The lattice lengths are the unstrained crystal's, and the bare levels the strained film's.", "hse06_gap_eV": 0.96, "r2scan_rvv10_gap_without_spin_orbit_coupling_eV": 0.79, "spin_orbit_coupling_included": true, "bare_ionisation_energy_eV": 5.04, "bare_electron_affinity_eV": 4.08}, "fit": "1 cell of Tl₂O(0001) on 1 of HfS₂(0001), with [11-20] along [11-20], in 11.4 Å² and 24 atoms; the film is strained by +3.3% and +3.3% in the plane and −2.6% along its normal", "values": {"valence_offset_eV": 1.19, "conduction_offset_eV": 0.3, "work_of_separation_J_per_m2": 0.37, "shortest_distance_across_A": 3.73, "interface_dipole_eV": -0.59, "alignment": "staggered (type II), with the lower conduction edge in HfS₂ and the higher valence edge in Tl₂O"}, "standard_errors": {"valence_offset_eV": 0.01, "conduction_offset_eV": 0.01, "interface_dipole_eV": 0.01}, "definitions": {"valence_offset_eV": "The film's valence edge less the substrate's.", "conduction_offset_eV": "The film's conduction edge less the substrate's.", "work_of_separation_J_per_m2": "The energy to part the interface into two relaxed slabs, with the film still strained.", "shortest_distance_across_A": "The shortest distance between an atom of the substrate and one of the film.", "interface_dipole_eV": "How far joining raises the film's levels against the substrate's, from where a common vacuum level puts them.", "standard_errors": "Rough allowances for tied endings, a field in a slab, charge in r²SCAN's bands or a semimetal's gap on the k-mesh. They aren't statistical, and leave out the method's own error."}, "search": ["the learned potential PET-MAD, with D3's dispersion, relaxed 32 placings of 2 pairs of endings, and has a work of separation of 0.41 J/m² for this one", "HfS₂ ends, before relaxing and in one cell of its face, in S, Hf at 1.4 Å, S at 2.9 Å", "Tl₂O ends, before relaxing and in one cell of its face, in Tl, O at 1.5 Å"], "other_endings": ["in the same DFT with Tl₂O ending in another arrangement of the same planes, which ranks 0.01 J/m² behind: valence offset +1.20 eV, conduction offset +0.32 eV, dipole −0.58 eV and work of separation 0.37 J/m², with a bare ionisation energy of 5.04 eV for Tl₂O and Tl–S nearest across (its joined cell's furthest atom, of Tl, moved 2.10 Å; less sure, for a rearranged joined cell and a rearranged bare slab)", "another pair of endings ties with the first, in this ranking or in the potential's alone, so its values could have come first"], "bonding": "shortest distance across 3.73 Å (Tl–S, the film's atom first); contacts within 1.17 times their covalent radii and 0.7 Å of both atoms' shortest: none", "structure": {"cell_A": [[3.63, 0.0, 0.0], [-1.815, 3.144, 0.0], [0.0, 0.0, 60.48]], "symbols": "S Hf S S Hf S S Hf S S Hf S Tl O Tl Tl O Tl Tl O Tl Tl O Tl", "substrate_atoms": 12, "positions_from_the_learned_potential_A": [[1.81, 1.04, 7.68], [1.81, 3.13, 9.12], [-0.0, 2.09, 10.55], [1.81, 1.05, 13.56], [0.0, 0.0, 15.0], [-0.0, 2.1, 16.43], [1.81, 1.05, 19.45], [0.0, 0.0, 20.88], [-0.0, 2.1, 22.32], [1.81, 1.07, 25.28], [-0.0, 0.02, 26.7], [0.0, 2.12, 28.16], [0.02, 2.12, 52.8], [1.83, 1.07, 51.33], [0.02, 0.03, 49.86], [1.83, 1.08, 46.6], [0.02, 0.03, 45.13], [0.02, 2.13, 43.66], [1.83, 1.08, 40.39], [0.02, 0.03, 38.92], [0.02, 2.13, 37.45], [0.01, 0.02, 34.23], [0.0, 2.13, 32.81], [1.82, 1.07, 31.3]], "relaxed_positions_A": [[1.81, 1.04, 7.68], [1.81, 3.13, 9.12], [-0.0, 2.09, 10.55], [1.81, 1.05, 13.56], [0.0, 0.0, 15.0], [0.0, 2.1, 16.43], [1.81, 1.05, 19.45], [0.0, 0.0, 20.88], [0.0, 2.1, 22.32], [1.82, 1.06, 25.31], [-0.0, 0.02, 26.74], [-0.0, 2.11, 28.19], [0.01, 2.12, 52.8], [1.82, 1.07, 51.32], [0.02, 0.03, 49.85], [1.83, 1.08, 46.6], [0.01, 0.03, 45.13], [0.01, 2.12, 43.66], [1.83, 1.07, 40.39], [0.01, 0.03, 38.92], [0.01, 2.12, 37.45], [0.0, 0.03, 34.22], [0.0, 2.12, 32.76], [1.82, 1.07, 31.29]], "largest_force_eV_per_A": 0.024}, "run_times": ["structure search with the learned potential PET-MAD and D3 (24 atoms): 61 s on 16 vCPUs (AMD EPYC).", "r²SCAN+rVV10 potentials and edges of a bulk crystal in our DFT code, 2 runs (3 to 6 atoms): 5 to 14 s each on 16 vCPUs (AMD EPYC, Intel Xeon).", "HSE06 band edges of a bulk crystal in our DFT code, 2 runs (3 to 6 atoms): 8 s each on 16 vCPUs (AMD EPYC).", "r²SCAN+rVV10 relaxation of a slab in our DFT code, 5 runs (12 to 24 atoms): 9 to 54 s each on 16 vCPUs (AMD EPYC).", "r²SCAN+rVV10 single point of a slab in our DFT code, 5 runs (12 to 24 atoms): 9 to 71 s each on 16 vCPUs (AMD EPYC, Intel Xeon)."]}